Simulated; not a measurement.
{"formula": "CsPaF6", "space_group": "R-3", "property": "effective masses", "method": {"name": "r²SCAN without spin–orbit coupling or phonons, as the bare bands' conductivity masses, averaged over each edge's carriers at 300 K", "program": "The DFT code and BoltzTraP2 26.3.1"}, "notes": ["A carrier's mass is the harmonic mean over directions.", "The distance to the next band is the least at one k-point, among the states within 0.1 eV of the edge.", "Values are capped at 50 mₑ. A heavier mass is only rough, and the interpolation's noise can make it far too light.", "In reality an actinide's 5f bands are much changed by spin–orbit coupling and by correlation, which are left out, so the figures for any edge that is made of them are only a rough guide.", "Coordinates of k are in the reciprocal axes of the conventional cell.", "The remaining notes are on the crystal's structure and ground state.", "Few compounds of Pa have been made, so a missing competing phase is likelier than usual.", "Where empty 5f levels set the gap, that in r²SCAN can be far narrower than a hybrid functional's, and we haven't tested it against measurement.", "With spin–orbit coupling a gap in r²SCAN is usually too narrow, so it needn't be nearer the real one than the gap without."], "caution": "Some of these results are doubtful; see the notes after them.", "structure": {"cell": {"a": 8.014, "c": 8.331}, "sites": [["Cs", "3a", 0, 0, 0], ["Pa", "3b", 0, 0, 0.5], ["F", "18f", 0.0439, 0.2274, 0.653]], "relaxed_in": "r²SCAN", "starting_structure": "a guess, made by putting other elements into another crystal's structure, and relaxing or resizing it with learned potentials"}, "values": {"electron_mass_mₑ": "over 50", "electron_masses_by_direction_mₑ": {"in the ab plane": "over 50", "along c": "over 50"}, "electron_density_of_states_mass_mₑ": 48, "effective_density_of_conduction_states_at_300_K_per_cm3": 8.5e+21, "conduction_bottom_at": "zone-boundary point k = (0, 1, 0.5)", "distance_to_the_next_conduction_band_eV": 0.53, "hole_mass_mₑ": 5.1, "hole_masses_by_direction_mₑ": {"in the ab plane": 4.2, "along c": 8.8}, "hole_density_of_states_mass_mₑ": 9.0, "effective_density_of_valence_states_at_300_K_per_cm3": 6.7e+20, "valence_top_at": "zone-boundary point k = (0.5, 0.5, 0)", "distance_to_the_next_valence_band_eV": 0.1}, "ground_state": {"method": "r²SCAN", "program": "dft", "energy_above_hull_meV_per_atom": 35, "magnetic_order": "none"}, "notes_on_the_results": {"notes": ["Electrons, whose edge lies at the zone-boundary point k = (0, 1, 0.5): 2400 mₑ in the ab plane and 340 along c, with a harmonic mean of 800. Their density-of-states mass, with all bands and valleys, is 48.5 mₑ. At the edge's own wavevector, the next band lies 0.56 eV higher. Among the states within 0.1 eV of the edge, that vertical distance falls to about 0.53 eV.", "The remaining notes are on the crystal's structure and ground state.", "The crystal lies 35 meV per atom above another structure of this formula, one from our own calculations in space group Cmme."], "on_the_method": {"known_error": "We have no test on bands as narrow as its electrons' and holes', whose masses depend strongly on the functional, and whose real carriers often hop as small polarons."}}, "run_times": {"this_property": ["r²SCAN single point with band energies (8 atoms, 81 k-points, bands at 59 k-points): 10 s on 4 vCPUs (Intel Xeon).", "r²SCAN single point with band energies, 3 runs (8 atoms, 81 k-points): from 6 s (bands at 291 k-points) to 13 s (bands at 320 k-points) on 16 vCPUs (AMD EPYC), summing to 25 s.", "BoltzTraP2, band interpolation and Boltzmann transport (8 atoms, 4 bands, 310 irreducible k-points): 6 s on 4 vCPUs (AMD EPYC).", "Together these used 7.7 vCPU-minutes."]}}